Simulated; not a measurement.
{"formula": "CsLa(NH2)4", "space_group": "Cc", "property": "orbital make-up of the electronic states", "method": {"name": "r²SCAN, with Löwdin's projections of the states", "program": "our DFT code", "known_error": "In our tests on 61 crystals, our DFT code and VASP agreed within 0.05 eV on a centre and 1 point on a share nine times in ten, but another choice of orbitals often changes a share by 10 to 60% of itself, and typically moves a centre by 0.1 eV, or by 0.3 for an early metal's d and 0.7 for a metal's p."}, "notes": ["Our DFT code projects the states on free atoms' orbitals, made orthogonal by Löwdin's method, and our own script averages over energy, so counts and shares are approximate.", "A shell's centre is the mean energy of the middle 80% of its filled states, over all its element's atoms, and its marks are the means around their 10% and 90% points. Its count includes its share of the bonds, so a formally empty shell has one too.", "What a shell has below the lowest energy that is counted, as in the 2s bands of N, O and F, is left out, so its count can be short.", "Energies are from the valence-band top, and states are counted down to −12 eV, or −17 for Cs 5p. A shell may have gaps between its marks, so its centre is a mean and needn't be a level. Weight in a distant band can pull a mark far out, and the centre too.", "The shares of the highest filled and the lowest empty state are means over any states that are degenerate with them. Those within 0.3 eV can differ, since a flatter band nearby can outweigh that state.", "The empty d shell of Cs isn't projected on, so the other atoms' shares take in part of that weight.", "The d shell of La is wide enough to take in part of the neighbours' states, so its weight in the filled states can be too high.", "The f shell of La is empty in the free atom, so its count is mixed in from other states, and its weight in the filled states depends much on the projection.", "These states are calculated without spin–orbit coupling, which would split Cs 5p.", "The remaining notes are on the crystal's structure and ground state.", "The gap in r²SCAN is typically 20 to 30% too narrow, by our tests."], "caution": "Some of these results are doubtful; see the notes after them.", "values": {"filled_shells": {"Cs 5p": {"electrons_per_atom": 6.0, "centre_eV": -7.81, "lower_mark_eV": -8.0, "upper_mark_eV": -7.4}, "La 5d": {"electrons_per_atom": 1.2, "centre_eV": -2.1, "lower_mark_eV": -4.4, "upper_mark_eV": -0.3}, "La 4f": {"electrons_per_atom": 0.2, "centre_eV": -1.12, "lower_mark_eV": -3.5, "upper_mark_eV": -0.2}, "N 2p": {"electrons_per_atom": 4.3, "centre_eV": -2.53, "lower_mark_eV": -6.0, "upper_mark_eV": -0.2}, "H 1s": {"electrons_per_atom": 0.4, "centre_eV": -5.53, "lower_mark_eV": -6.3, "upper_mark_eV": -2.7}}, "shares_within_0.3_eV_of_the_valence_band_top_percent": {"N 2p": 90, "La 5d": 3, "La 4f": 1, "the rest": 5}, "shares_within_0.3_eV_of_the_conduction_band_bottom_percent": {"H 1s": 12, "N 2p": 6, "La 4f": 1, "the rest": 81}, "shares_of_the_highest_filled_state_percent": {"N 2p": 93, "La 5d": 1, "La 4f": 1, "the rest": 5}, "shares_of_the_lowest_empty_state_percent": {"H 1s": 11, "N 2p": 4, "the rest": 84}}, "structure": {"cell": {"a": 7.368, "b": 18.377, "c": 6.04, "beta": 112.4}, "sites": [["Cs", "4a", 0, 0.1889, 0], ["La", "4a", -0.014, 0.4288, 0.9968], ["N", "4a", 0.1839, 0.4572, 0.4355], ["N", "4a", 0.2231, 0.3414, 0.9326], ["N", "4a", 0.2814, 0.041, 0.0626], ["N", "4a", 0.278, 0.1649, 0.5843], ["H", "4a", 0.1372, 0.1798, 0.5526], ["H", "4a", 0.1489, 0.0159, 1.0199], ["H", "4a", 0.2124, 0.303, 0.8065], ["H", "4a", 0.1856, 0.4247, 0.5737], ["H", "4a", 0.2694, 0.0698, 0.9128], ["H", "4a", 0.3236, 0.4766, 0.4867], ["H", "4a", 0.353, 0.1801, 0.7587], ["H", "4a", 0.3484, 0.369, 0.9502]], "relaxed_in": "r²SCAN", "starting_structure": "a guess, made by putting other elements into another crystal's structure, and relaxing or resizing it with learned potentials"}, "ground_state": {"method": "r²SCAN", "program": "our DFT code", "energy_above_hull_meV_per_atom": 0, "magnetic_order": "none"}, "notes_on_the_results": {"notes": ["The highest energy at which Cs 5p holds most of the states is −7.58 eV, and the next band begins 1.15 eV above that.", "The rest of the states lies in shells that aren't named, such as most elements' outer s, or in no orbital, as between the atoms. At the conduction-band bottom it is so large that the named shells are a poor description. Most metals' empty p shells aren't projected on, so their neighbours' counts and shares take in part of that weight."]}, "run_times": {"this_property": ["Our DFT code, r²SCAN single point with density of states (28 atoms, 80 k-points, 810-point k-mesh for the density of states): 64 s on 16 vCPUs (AMD EPYC)."]}}